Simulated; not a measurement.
{"property": "how strain changes a point defect's energies", "host": "diamond", "formula": "C", "defect": "a vacancy of C paired with a vacancy of C", "symbol": "v_C–v_C", "method": "Plane-wave PAW DFT, in a supercell of 256 sites with one k-point away from Γ, Gaussian smearing of 0.01 eV and no symmetry, at 0 K and without vibrations, dispersion or spin–orbit coupling. Each charge starts from its own lowest site, structure and spin, which a search of many sites, rebonded shapes and random moves had found in r²SCAN and HSE06, without strain and with an older build. Other low shapes or spins were tried again here, and any that came lower was taken. HSE06 relaxed the atoms to 0.005 eV/Å without strain, and to 0.01 at each strain of the series. DD-r²SCAN and r²SCAN each moved the atoms again, without strain. Each method has its own lattice and elastic constants, and its cutoff's middle is 390 eV in HSE06, 450 eV in DD-r²SCAN and 450 eV in r²SCAN. DD-r²SCAN is a dielectric-dependent global hybrid on r²SCAN, whose 17.3% of exact exchange is the inverse of r²SCAN's optical permittivity. G₀W₀ gives only the slope of the host's gap, on r²SCAN's orbitals and lattice and among 6×6×6 k-points. Each relaxed cell was searched for lower electronic states, with an open shell's net spin held. A strained one starts from the unstrained structure and magnetic order, so another form may come lower under strain. Dipoles come from the stress less the perfect supercell's, averaged over the defect's own symmetry. Charged formation energies have Kumagai and Oba's correction, with r²SCAN's static permittivity and its slope in the strain. Their dipoles take the band edge's own slope, in place of the program's estimated offset.", "known_error": "Against measurements, and as a share of their mean size, HSE06 missed the volumes of 12 dopants in Si, Ge, GaAs and diamond by 20% on average, the pressure shifts of 16 levels in Si, Ge, GaAs and InP by 19%, and the traceless dipoles of 6 defects in Si and diamond by 26%, with every clear sign right. Most of those levels' shifts are largely the band's own. No other host was checked, and so no oxide or nitride.", "definitions": "Strain and stress are positive in tension. The conventional cell's a lies along x and its b in the plane of x and y, and tensors are listed as xx, yy, zz, yz, xz and xy. The elastic dipole is minus the formation energy's slope in the strain, with the atoms' chemical potentials fixed. The relaxation volume is that energy's slope in the pressure, where 1 Å³ is 6.24 meV/GPa. It's the crystal's change of volume at a fixed number of sites. An atom's listed neighbours are only its nearest, and may leave out bonds that are over about a tenth longer. So these volumes and the series leave out the new site that a vacancy's atom may take elsewhere, which its formation volume and enthalpy would include. A charged defect's values depend on where its electrons go, and have the Fermi level tied to the valence band's top unless they name the conduction band. Where a strain splits either edge, dipoles and slopes take its mean, while the series takes the highest valence state and the lowest conduction one. Under biaxial strain the crystal is a film on the named plane with a free face, and under uniaxial stress a bar along the named direction with free sides, both by linear elasticity. Slopes are for the printed orientation under each equivalent plane or direction. The series takes at each sign the one that lowers the energy most, as if the defect could turn. Each charge is oriented and turned by itself, so the difference of two charges' printed slopes needn't be a level's.", "notes": ["At the charge 0: Another spin lay close in the search, so the spin is uncertain.", "At the charge -1: Another spin lay close in the search, so the spin is uncertain.", "By the search it can also take the charge +1 and +2, at which it wasn't strained.", "At a biaxial strain of -2% in HSE06, the charge 0 may have changed its form, as an atom moved 0.16 Å, its spin moved and its energy is 49 meV lower than the stresses account for.", "At a biaxial strain of -2% in HSE06, the charge -1 may have changed its form, as its spin moved and its energy is 17 meV lower than the stresses account for."], "host_crystal": {"space_group": "Fd-3m", "a_b_c_Å": {"HSE06": [3.545, 3.545, 3.545], "DD-r²SCAN": [3.546, 3.546, 3.546], "r²SCAN": [3.56, 3.56, 3.56]}, "volume_per_atom_Å3": {"HSE06": 5.57, "DD-r²SCAN": 5.57, "r²SCAN": 5.64}, "bulk_modulus_GPa": {"HSE06": 471, "DD-r²SCAN": 471, "r²SCAN": 451}, "elastic_constants_in_HSE06_GPa": {"C11": 1138, "C12": 137, "C44": 609}, "band_gap_eV": {"HSE06": 5.33, "DD-r²SCAN": 5.62, "r²SCAN": 4.36}, "gap_under_pressure_meV_per_GPa": {"HSE06": 5.3, "DD-r²SCAN": 5.4, "r²SCAN": 5.1, "G₀W₀": 6.2}, "dipole_to_add_per_unit_charge_for_the_conduction_band_in_HSE06_eV": [2.5, 2.5, 2.5, 0.0, 0.0, 0.0]}, "states": [{"charge": 0, "net_spin_μB": 0, "structure_in_HSE06": {"point_group_within_0.04_Å": "2/m", "in_words": "A site of C, which in the perfect crystal has 4 neighbours at a mean 1.53 Å, is empty, with 3 C at 1.59 to 1.64 Å from its middle. A second has the same distances. The largest moments, in μB, are 0.45 on C, -0.45 on C, 0.45 on C and -0.45 on C.", "nearest_atoms_Å": ["C -1.37 -0.45 1.37", "C 1.37 0.45 -1.37", "C -0.50 -1.36 -1.42", "C -1.42 1.36 -0.50", "C 1.42 -1.36 0.50", "C 0.50 1.36 1.42"]}, "elastic_dipole_eV": {"HSE06": [4.4, -9.8, 4.4, 5.0, 5.5, -5.0], "DD-r²SCAN": [5.3, -7.5, 5.3, 3.9, 5.4, -3.9], "r²SCAN": [4.4, -9.1, 4.4, 4.2, 5.5, -4.2]}, "relaxation_volume_Å3": {"HSE06": -0.1, "DD-r²SCAN": 0.4, "r²SCAN": 0.0}, "slopes_of_the_formation_energy": {"meV_per_%_of_biaxial_strain": {"(0 0 1), (1 0 0)": {"HSE06": 65, "DD-r²SCAN": 33, "r²SCAN": 56}, "(0 1 0)": {"HSE06": -111, "DD-r²SCAN": -123, "r²SCAN": -108}}, "meV_per_%_of_strain_under_uniaxial_stress": {"[1 1 0], [0 1 -1]": {"HSE06": 83, "DD-r²SCAN": 55, "r²SCAN": 70}, "[1 -1 0], [0 1 1]": {"HSE06": -18, "DD-r²SCAN": -23, "r²SCAN": -15}, "[1 0 -1]": {"HSE06": 0, "DD-r²SCAN": -6, "r²SCAN": 2}, "[1 0 1]": {"HSE06": -110, "DD-r²SCAN": -116, "r²SCAN": -109}}}}, {"charge": -1, "net_spin_μB": 1, "structure_in_HSE06": {"point_group_within_0.04_Å": "2/m", "in_words": "A site of C, which in the perfect crystal has 4 neighbours at a mean 1.53 Å, is empty, with 3 C at 1.60 to 1.61 Å from its middle. A site of C, which in the perfect crystal has 4 neighbours at a mean 1.53 Å, is empty, with 3 C at 1.59 to 1.64 Å from its middle. The largest moments, in μB, are -0.44 on C, -0.44 on C, 0.42 on C and 0.42 on C.", "nearest_atoms_Å": ["C -1.37 -0.46 1.37", "C 1.37 0.48 -1.37", "C -0.48 -1.37 -1.38", "C 1.38 -1.37 0.48", "C -1.41 1.37 -0.50", "C 0.50 1.37 1.41"]}, "elastic_dipole_eV": {"HSE06": [1.2, -4.4, 1.2, 1.7, 3.7, -1.7], "DD-r²SCAN": [1.8, -3.1, 1.8, 1.1, 3.6, -1.1], "r²SCAN": [1.0, -4.2, 1.0, 1.2, 3.9, -1.2]}, "relaxation_volume_Å3": {"HSE06": -0.2, "DD-r²SCAN": 0.1, "r²SCAN": -0.3}, "relaxation_volume_with_the_Fermi_level_at_the_conduction_band_Å3": {"HSE06": -1.1, "DD-r²SCAN": -0.8, "r²SCAN": -1.1}, "slopes_of_the_formation_energy": {"meV_per_%_of_biaxial_strain": {"(0 0 1), (1 0 0)": {"HSE06": 35, "DD-r²SCAN": 17, "r²SCAN": 34}, "(0 1 0)": {"HSE06": -34, "DD-r²SCAN": -43, "r²SCAN": -28}}, "meV_per_%_of_strain_under_uniaxial_stress": {"[1 1 0], [0 1 -1]": {"HSE06": 34, "DD-r²SCAN": 20, "r²SCAN": 29}, "[1 -1 0], [0 1 1]": {"HSE06": 0, "DD-r²SCAN": -3, "r²SCAN": 5}, "[1 0 -1]": {"HSE06": 21, "DD-r²SCAN": 15, "r²SCAN": 26}, "[1 0 1]": {"HSE06": -55, "DD-r²SCAN": -58, "r²SCAN": -54}}}}, {"charge": -2, "net_spin_μB": 0, "structure_in_HSE06": {"point_group_within_0.04_Å": "-3m", "in_words": "A site of C, which in the perfect crystal has 4 neighbours at a mean 1.53 Å, is empty, with 3 C at 1.60 Å from its middle. A second has the same distances. The largest moments, in μB, are 0.41 on C, -0.41 on C, -0.41 on C and 0.41 on C.", "nearest_atoms_Å": ["C -0.48 -1.37 -1.37", "C -1.37 1.37 -0.48", "C -1.37 -0.48 1.37", "C 1.37 0.48 -1.37", "C 1.37 -1.37 0.48", "C 0.48 1.37 1.37"]}, "elastic_dipole_eV": {"HSE06": [-0.2, -0.2, -0.2, -1.2, 1.2, 1.2], "DD-r²SCAN": [-0.2, -0.2, -0.2, -1.1, 1.1, 1.1], "r²SCAN": [-0.3, -0.3, -0.3, -1.5, 1.5, 1.5]}, "relaxation_volume_Å3": {"HSE06": -0.1, "DD-r²SCAN": -0.1, "r²SCAN": -0.1}, "relaxation_volume_with_the_Fermi_level_at_the_conduction_band_Å3": {"HSE06": -1.8, "DD-r²SCAN": -1.8, "r²SCAN": -1.8}, "slopes_of_the_formation_energy": {"meV_per_%_of_biaxial_strain": {"(0 0 1), (0 1 0), (1 0 0)": {"HSE06": 4, "DD-r²SCAN": 4, "r²SCAN": 6}}, "meV_per_%_of_strain_under_uniaxial_stress": {"[1 1 0], [1 0 1], [0 1 -1]": {"HSE06": -10, "DD-r²SCAN": -9, "r²SCAN": -12}, "[1 -1 0], [1 0 -1], [0 1 1]": {"HSE06": 14, "DD-r²SCAN": 13, "r²SCAN": 18}}}}], "levels": [{"transition": "(0/-1)", "above_the_valence_band_eV": {"HSE06": 2.34, "DD-r²SCAN": 2.47, "r²SCAN": 1.83}, "growth_of_its_distance_from_the_valence_band_meV_per_GPa": {"HSE06": -1, "DD-r²SCAN": -2, "r²SCAN": -1}, "growth_of_its_distance_from_the_conduction_band_meV_per_GPa": {"HSE06": 6, "DD-r²SCAN": 7, "r²SCAN": 7}}, {"transition": "(-1/-2)", "above_the_valence_band_eV": {"HSE06": 3.1, "DD-r²SCAN": 3.23, "r²SCAN": 2.61}, "growth_of_its_distance_from_the_valence_band_meV_per_GPa": {"HSE06": 1, "DD-r²SCAN": -1, "r²SCAN": 1}, "growth_of_its_distance_from_the_conduction_band_meV_per_GPa": {"HSE06": 4, "DD-r²SCAN": 6, "r²SCAN": 4}}], "agreement_of_the_methods": "Each of the defect's volumes and slopes has 3 methods. Of the 16 that aren't close to zero, they agree on every sign, and their range is a median 30% of the largest size.", "series_in_HSE06": {"hydrostatic_pressure": {"volume_change_%": [-1.5, 0.0, 1.5], "pressure_GPa": [7.27, 0.0, -6.85], "band_gap_eV": [5.365, 5.327, 5.29], "charge_0": {"change_in_formation_energy_meV": [-19, 0, -8], "mean_distance_from_an_empty_site_of_C_to_its_neighbours_Å": [1.604, 1.624, 1.644]}, "charge_-1": {"change_in_formation_energy_meV": [-23, 0, -1], "mean_distance_from_an_empty_site_of_C_to_its_neighbours_Å": [1.594, 1.613, 1.631]}, "charge_-2": {"change_in_formation_energy_meV": [-15, 0, -6], "mean_distance_from_an_empty_site_of_C_to_its_neighbours_Å": [1.588, 1.604, 1.621]}, "(0/-1)_above_the_valence_band_eV": [2.337, 2.341, 2.348], "(-1/-2)_above_the_valence_band_eV": [3.109, 3.102, 3.097]}, "biaxial_strain_on_(0 0 1)_unless_another_is_named": {"strain_%": [-2.0, -1.0, 0.0, 1.0, 2.0], "stress_GPa": [-26.75, -12.89, 0.0, 11.97, 23.08], "volume_change_per_unit_strain": 1.76, "band_gap_eV": [5.068, 5.2, 5.327, 4.951, 4.59], "rise_of_the_valence_top_beyond_its_mean_slope_meV": [146, 69, 0, 130, 254], "what_spin–orbit_coupling_would_add_to_that_rise_meV": [0, 0, 0, -5, -5], "charge_0": {"plane": ["(0 0 1)", "(0 0 1)", null, "(0 1 0)", "(0 1 0)"], "change_in_formation_energy_meV": [-533, -135, 0, -135, -316], "mean_distance_from_an_empty_site_of_C_to_its_neighbours_Å": [1.545, 1.593, 1.624, 1.644, 1.665]}, "charge_-1": {"plane": ["(0 0 1)", "(0 0 1)", null, "(0 1 0)", "(0 1 0)"], "change_in_formation_energy_meV": [-464, -154, 0, -191, -431], "mean_distance_from_an_empty_site_of_C_to_its_neighbours_Å": [1.556, 1.589, 1.613, 1.633, 1.653]}, "charge_-2": {"change_in_formation_energy_meV": [-423, -174, 0, -283, -610], "mean_distance_from_an_empty_site_of_C_to_its_neighbours_Å": [1.566, 1.585, 1.604, 1.624, 1.643]}, "(0/-1)_above_the_valence_band_eV": [2.411, 2.323, 2.341, 2.286, 2.227], "(-1/-2)_above_the_valence_band_eV": [3.142, 3.081, 3.102, 3.01, 2.922]}, "uniaxial_stress_along_[1 1 0]_unless_another_is_named": {"strain_%": [-1.0, 0.0, 1.0], "stress_GPa": [-12.67, 0.0, 11.93], "volume_change_per_unit_strain": 0.87, "band_gap_eV": [5.246, 5.327, 5.129], "rise_of_the_valence_top_beyond_its_mean_slope_meV": [52, 0, 63], "what_spin–orbit_coupling_would_add_to_that_rise_meV": [-4, 0, -4], "charge_0": {"direction": ["[1 1 0]", null, "[1 0 1]"], "change_in_formation_energy_meV": [-145, 0, -123], "mean_distance_from_an_empty_site_of_C_to_its_neighbours_Å": [1.599, 1.624, 1.636]}, "charge_-1": {"direction": ["[1 1 0]", null, "[1 0 1]"], "change_in_formation_energy_meV": [-126, 0, -131], "mean_distance_from_an_empty_site_of_C_to_its_neighbours_Å": [1.595, 1.613, 1.625]}, "charge_-2": {"direction": ["[1 -1 0]", null, "[1 1 0]"], "change_in_formation_energy_meV": [-130, 0, -151], "mean_distance_from_an_empty_site_of_C_to_its_neighbours_Å": [1.597, 1.604, 1.617]}, "(0/-1)_above_the_valence_band_eV": [2.361, 2.341, 2.333], "(-1/-2)_above_the_valence_band_eV": [3.097, 3.102, 3.082]}}, "run_times": ["r²SCAN relaxation and search for lower states of the perfect supercell, in the DFT code (256 atoms): 114 s on 8 vCPUs (AMD EPYC).", "r²SCAN relaxation, in the DFT code, 4 runs (254 atoms): 115 to 307 s each on 8 vCPUs (Intel Xeon).", "HSE06 relaxation and search for lower states of the perfect supercell, in the DFT code (256 atoms): 571 s on 8 vCPUs (AMD EPYC).", "HSE06 relaxation, in the DFT code, 4 runs (254 atoms): 12 to 21 s each on one H100.", "HSE06 relaxation and search for lower states, in the DFT code, 5 runs (254 atoms): 38 to 66 s each on one H100.", "HSE06 relaxations and searches for lower states under strain of the perfect supercell, in the DFT code, 3 runs (256 atoms): 35 to 52 s each on one H200.", "HSE06 relaxations and searches for lower states under strain of the perfect supercell, in the DFT code, 3 runs (256 atoms): 36 to 60 s each on one H100.", "HSE06 relaxations and searches for lower states under strain, in the DFT code, 3 runs (254 atoms): 115 to 173 s each on one H100.", "DD-r²SCAN relaxation and search for lower states of the perfect supercell, in the DFT code (256 atoms): 37 s on one H200.", "DD-r²SCAN relaxation and search for lower states, in the DFT code, 3 runs (254 atoms): 38 to 90 s each on one H100.", "r²SCAN relaxation and search for lower states, in the DFT code, 3 runs (254 atoms): 323 to 919 s each on 8 vCPUs (AMD EPYC, Intel Xeon)."]}